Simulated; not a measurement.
{"property": "nucleation of a metal on a surface: a small cluster", "metal": "Ta", "atoms": 2, "substrate": "monolayer 1T-SnS₂", "series": ["Ta clusters on monolayer 1T-SnS₂, by the number of atoms", "Clusters of 2 atoms on monolayer 1T-SnS₂, by the metal", "Clusters of 2 Ta atoms, by the substrate"], "slab": "It's one free-standing layer. Its cell has 48 atoms.", "method": "Plane-wave PAW DFT, with a dipole correction, a 2×2 k-mesh and 0.03 eV of Gaussian smearing, from which the energies are extrapolated to none. r²SCAN+rVV10 (cutoff 450 eV) chose the structures. PBEsol (420 eV) and rev-vdW-DF2 (420 eV) relaxed those again wherever they give a value, with no wider search. Each of these has its own lattice constant. HSE06+D3(BJ) (420 eV) gives single points on r²SCAN+rVV10's structures. In the DFT code each final energy had a search for lower electronic states with collinear spins, which doesn't try every magnetic order. There is no spin–orbit, zero-point or thermal term, and no vibrations were calculated. The free atom is in each method's lowest state, which needn't be the real atom's.", "search": "The learned potentials PET-MAD-S v1.6.0 and PET-OMat-S v1.0.0 (with D3) and a third one relaxed 430 random, grown and altered starts, and any that split or came within 4.3 Å of its periodic image was dropped. r²SCAN+rVV10 at 450 eV on a 1×1 k-mesh shifted off Γ began to relax 8 of their low structures, and went on with 3, of which 2 had the full settings. A potential also chose some of the relaxations' steps, but every structure here ends on DFT's own forces (at most 0.06 eV/Å, or 0.08 in the other relaxed methods).", "definitions": "On the learned potentials most of this metal's clusters break bonds of this surface, so flat and heaped ones aren't compared. The energies are of the lowest structure that was met by relaxing clusters onto the surface, and include any reaction, so the binding against free atoms is only a lower bound. A positive binding is a gain.", "known_errors": "This method missed our own marks against measurements. In r²SCAN+rVV10, dimers' binding on metals had a median error of 47% (0.09 eV; always guessing the measured median gives 34%), too strong in 6 of 14, with the right sign in 10 of 11 changes over 0.1 eV. Lone atoms' binding, nearly all on metals, had a median error of 26% (0.53 eV; always guessing the measured median gives 15%), too strong in 21 of 26, with the right sign in 48 of 62 changes over 0.1 eV. Whether the flat cluster of six is the lower gave the observed wetting in 50 of 59 pairs, and wrongly said 'wets' in 9 and 'does not wet' in 0, while guessing that metals alone are wetted gets 50. No nitride, silica or passivated face was among these. A search of twice the effort from another seed, on 5 random pairs of this sort, ended over 0.1 eV lower for 3 of 10 structures and as much higher for 1 (by at most 0.6 eV, or 4% of that one's binding against free atoms).", "doubts": ["Some of these results are doubtful; see the notes after them."], "energies_eV": {"binding per atom, against lone adatoms": {"r²SCAN+rVV10": 0.84, "PBEsol": 0.7, "rev-vdW-DF2": 0.72, "HSE06+D3(BJ)": 0.83}, "energy per atom over the bulk metal": {"r²SCAN+rVV10": 0.42, "PBEsol": 0.33, "rev-vdW-DF2": 0.01}, "binding per atom, against free atoms": {"r²SCAN+rVV10": 7.89, "PBEsol": 8.61, "rev-vdW-DF2": 8.24, "HSE06+D3(BJ)": 7.84}}, "agreement_on_the_sign": {"binding per atom, against lone adatoms": "all 4 methods agree"}, "structures_in_r²SCAN+rVV10": {"surface_cell_ang": [[14.62, 0.0], [7.31, 12.66]], "lowest": {"shape": "a line", "distances_between_neighbours_ang": [2.96], "each_atom's_nearest_in_the_slab_ang": ["S 2.26, S 2.33, S 2.38", "S 2.26, S 2.33, S 2.38"], "heights_over_the_clean_slab's_highest_atom_but_H_ang": [0.13, 0.12], "slab_bonds_parted": {"S–Sn": 6}, "largest_move_of_a_slab_atom_but_H_ang": 1.79, "bader_charge_e": 3.15, "atoms'_Hirshfeld_moments_muB": [0.0, 0.0], "moment_of_the_cell_muB": 0.0, "highest_filled_and_lowest_empty_level_on_the_mesh_from_the_vacuum_eV": [-5.57, -5.03], "binding_within_the_cluster_lifted_off_and_frozen_eV": 2.15, "binding_of_that_frozen_cluster_to_the_slab_eV": 13.62, "distance_to_its_periodic_image_ang": 11.7, "atoms_from_its_middle_ang": ["Ta -0.74 1.28 0.01", "Ta 0.74 -1.28 -0.01"], "nearest_slab_atoms_ang": ["S 0.65 2.97 0.56", "S 2.91 -0.93 0.57", "S -0.73 -0.43 1.59", "S -2.89 2.31 -0.14", "S 0.56 -3.65 -0.14", "Sn 0.55 -1.60 -2.78", "Sn -1.10 1.27 -2.77", "Sn 2.28 1.31 -1.37"]}}, "states_in_HSE06+D3(BJ)": {"lowest": {"moment_of_the_cell_muB": 0.0, "highest_filled_and_lowest_empty_level_on_the_mesh_from_the_vacuum_eV": [-5.75, -4.83]}, "clean slab": {"band_edges_from_the_vacuum_on_a_3x3_mesh_through_Gamma_eV": [-7.41, -4.94]}}, "lone_adatom": {"binding_against_the_free_atom_eV": {"r²SCAN+rVV10": 7.05, "PBEsol": 7.91, "rev-vdW-DF2": 7.52, "HSE06+D3(BJ)": 7.01}, "in_r²SCAN+rVV10": {"each_atom's_nearest_in_the_slab_ang": ["S 2.15, S 2.37, S 2.37"], "heights_over_the_clean_slab's_highest_atom_but_H_ang": [0.24], "slab_bonds_parted": {"S–Sn": 3}, "largest_move_of_a_slab_atom_but_H_ang": 2.04, "bader_charge_e": 1.7, "atoms'_Hirshfeld_moments_muB": [0.0], "moment_of_the_cell_muB": 1.0, "highest_filled_and_lowest_empty_level_on_the_mesh_from_the_vacuum_eV": [-5.84, -5.56]}}, "free_atom's_unpaired_electrons": {"r²SCAN+rVV10": 3.0, "PBEsol": 3.0, "rev-vdW-DF2": 3.0, "HSE06+D3(BJ)": 3.0}, "bulk_metal_cohesive_energy_eV": {"r²SCAN+rVV10": 8.31, "PBEsol": 8.93, "rev-vdW-DF2": 8.26}, "clean_slab_in_r²SCAN+rVV10": {"band_edges_from_the_vacuum_on_a_3x3_mesh_through_Gamma_eV": [-7.12, -5.16]}, "notes_on_the_results": {"doubts": ["On the learned potentials, bonds of the slab parted under 78% of the clusters of four that were let down on it. Such structures are many, so a lower one may well have been missed, for the lone adatom too.", "The program questioned the state or energy of the lone adatom in r²SCAN+rVV10 (unconfirmed_state) and the lone adatom in HSE06+D3(BJ) (unconfirmed_state)."]}, "run_times": ["relaxations with a learned potential, and not DFT, 3 runs (49 to 50 atoms): 9 to 13 s each on one shared H100.", "search for a cluster's structures on the learned potential PET-MAD-S v1.6.0, 2 runs (49 to 50 atoms): 154 to 569 s each on 8 vCPUs (AMD EPYC).", "search for a cluster's structures on the learned potential PET-OMat-S v1.0.0, 2 runs (49 to 50 atoms): 330 to 341 s each on 8 vCPUs (AMD EPYC).", "r²SCAN+rVV10 points of a first look at a cluster, in the DFT code, 10 runs (49 to 50 atoms): 109 to 340 s each on 8 vCPUs (AMD EPYC, AMD EPYC 9755, Intel Xeon).", "r²SCAN+rVV10 points of a first look at a cluster (first steps chosen on PET-MAD-S v1.6.0, corrected to them), in the DFT code, 2 runs (49 to 50 atoms): 189 to 365 s each on 8 vCPUs (AMD EPYC, Intel Xeon).", "r²SCAN+rVV10 points of a first look at a cluster (first steps chosen on PET-OMat-S v1.0.0, corrected to them), in the DFT code, 4 runs (49 to 50 atoms): 109 to 322 s each on 8 vCPUs (AMD EPYC, AMD EPYC 9755, Intel Xeon).", "r²SCAN+rVV10 points that relax a cluster (first steps chosen on PET-MAD-S v1.6.0, corrected to them), in the DFT code (50 atoms): 169 s on 8 vCPUs (Intel Xeon).", "r²SCAN+rVV10 points that relax a cluster (first steps chosen on PET-OMat-S v1.0.0, corrected to them), in the DFT code, 2 runs (49 to 50 atoms): 101 to 162 s each on 8 vCPUs (AMD EPYC, Intel Xeon).", "r²SCAN+rVV10 points that relax a cluster, in the DFT code, 4 runs (49 to 50 atoms): 63 to 148 s each on 8 vCPUs (AMD EPYC, AMD EPYC 9755, Intel Xeon).", "r²SCAN+rVV10 points that relax a cluster, with the search for lower states (first steps chosen on PET-MAD-S v1.6.0, corrected to them), in the DFT code (50 atoms): 274 s on 16 vCPUs (AMD EPYC).", "r²SCAN+rVV10 points that relax a cluster, with the search for lower states (first steps chosen on PET-OMat-S v1.0.0, corrected to them), in the DFT code (50 atoms): 793 s on 16 vCPUs (Intel Xeon).", "PBEsol points that relax a cluster, with the search for lower states (first steps chosen on PET-OMat-S v1.0.0, corrected to them), in the DFT code (50 atoms): 108 s on 16 vCPUs (AMD EPYC).", "rev-vdW-DF2 points that relax a cluster, with the search for lower states (first steps chosen on PET-OMat-S v1.0.0, corrected to them), in the DFT code (50 atoms): 196 s on 16 vCPUs (AMD EPYC).", "HSE06+D3(BJ) single point of a cluster on its slab, with the search for lower states, in the DFT code, 2 runs (49 to 50 atoms): 32 to 61 s each on one H100.", "r²SCAN+rVV10 single points of a cluster lifted off its slab, with the search for lower states, in the DFT code (2 atoms): 1,878 s on 8 vCPUs (AMD EPYC 9755).", "r²SCAN+rVV10 scan of a sheet's lattice constant in the DFT code (3 atoms): 14 s on 8 vCPUs (AMD EPYC).", "r²SCAN+rVV10 relaxation of a clean slab (48 atoms): 75 s on 16 vCPUs (AMD EPYC).", "test of whether clusters break a slab's bonds, on the learned potential PET-MAD-S v1.6.0 (52 atoms): 173 s on 4 vCPUs (AMD EPYC).", "test of whether clusters break a slab's bonds, on the learned potential PET-OMat-S v1.0.0 (52 atoms): 172 s on 4 vCPUs (AMD EPYC).", "drawing of a cluster's random starts, 5 runs (49 to 51 atoms): 2 to 4 s each on 4 vCPUs (AMD EPYC).", "r²SCAN+rVV10 points that relax a cluster, with the search for lower states, in the DFT code (49 atoms): 553 s on 16 vCPUs (AMD EPYC).", "PBEsol scan of a sheet's lattice constant in the DFT code (3 atoms): 15 s on 8 vCPUs (AMD EPYC).", "PBEsol relaxation of a clean slab, 2 runs (48 atoms): 13 to 287 s each on 16 vCPUs (AMD EPYC, Intel Xeon).", "PBEsol points that relax a cluster, with the search for lower states, in the DFT code (49 atoms): 157 s on 16 vCPUs (AMD EPYC).", "rev-vdW-DF2 scan of a sheet's lattice constant in the DFT code (3 atoms): 21 s on 8 vCPUs (AMD EPYC).", "rev-vdW-DF2 relaxation of a clean slab, 2 runs (48 atoms): 18 to 114 s each on 16 vCPUs (AMD EPYC, Intel Xeon 6975P-C).", "rev-vdW-DF2 points that relax a cluster, with the search for lower states, in the DFT code (49 atoms): 289 s on 16 vCPUs (AMD EPYC).", "r²SCAN+rVV10 single point of a clean slab, with the search for lower states, in the DFT code (48 atoms): 62 s on 16 vCPUs (AMD EPYC).", "r²SCAN+rVV10 states of a free atom in the DFT code (1 atoms): 49 s on 8 vCPUs (AMD EPYC).", "r²SCAN+rVV10 relaxation of a bulk metal in the DFT code (1 atoms): 12 s on 8 vCPUs (AMD EPYC).", "r²SCAN+rVV10 single point of a clean slab, for its band edges, in the DFT code (48 atoms): 9 s on one H200.", "PBEsol single point of a clean slab, with the search for lower states, in the DFT code (48 atoms): 36 s on 16 vCPUs (AMD EPYC).", "PBEsol states of a free atom in the DFT code (1 atoms): 16 s on 8 vCPUs (AMD EPYC).", "PBEsol relaxation of a bulk metal in the DFT code (1 atoms): 8 s on 8 vCPUs (AMD EPYC).", "rev-vdW-DF2 single point of a clean slab, with the search for lower states, in the DFT code (48 atoms): 49 s on 16 vCPUs (AMD EPYC).", "rev-vdW-DF2 states of a free atom in the DFT code (1 atoms): 31 s on 8 vCPUs (AMD EPYC).", "rev-vdW-DF2 relaxation of a bulk metal in the DFT code (1 atoms): 11 s on 8 vCPUs (AMD EPYC).", "HSE06+D3(BJ) single point of a clean slab, with the search for lower states, in the DFT code (48 atoms): 22 s on one H200.", "HSE06+D3(BJ) states of a free atom in the DFT code (1 atoms): 51 s on 8 vCPUs (AMD EPYC).", "HSE06+D3(BJ) single point of a clean slab, for its band edges, in the DFT code (48 atoms): 7 s on one H200."]}